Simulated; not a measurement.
{"series": "Mg clusters on bare NiSi(010), in the setting Pnma, whose b is the shortest axis", "what_changes": "the number of atoms", "about": "These values are gathered from the members' own records, and the series may have further members that aren't given here. A pair of members is compared in the methods that have both. The methods disagree on it if two put it in opposite orders, each by more than any stated margin, and it's otherwise too close to tell if one is within that margin. Signs are counted likewise. A percentage is null where the mean size is within the margin. Agreement between methods doesn't show that they're right.", "quantities": [{"quantity": "binding of the last atom, against a lone adatom, in eV", "methods_and_checks": ["Slab DFT in our DFT code, on the lowest flat and heaped clusters that a search with learned potentials and DFT found. Each semilocal method relaxed those, and any hybrid's or VASP's values are single points. A positive binding is a gain. One that breaks or much stretches a bond of the slab counts as reacted, and is used only where no other was found, or where most clusters react. A cluster is heaped if an atom sits on top of others, or stands over 1.2 Å above one and clearly further from the slab, so an upright one counts. Any other is called flat, and can be tilted, puckered or even three-dimensional. Either may be a saddle. This method missed our own marks against measurements. In r²SCAN+rVV10, dimers' binding on metals had a median error of 47% (0.09 eV; always guessing the measured median gives 34%), too strong in 6 of 14, with the right sign in 10 of 11 changes over 0.1 eV. Lone atoms' binding, nearly all on metals, had a median error of 26% (0.53 eV; always guessing the measured median gives 15%), too strong in 21 of 26, with the right sign in 48 of 62 changes over 0.1 eV. Whether the flat cluster of six is the lower gave the observed wetting in 50 of 59 pairs, and wrongly said 'wets' in 9 and 'does not wet' in 0, while guessing that metals alone are wetted gets 50. No nitride, silica or passivated face was among these. The search can miss a form's lowest cluster, and the slab, its mesh or a sheet's cell can be too small. A search of twice the effort from another seed, on 25 random pairs whose surface mostly stays intact, ended over 0.1 eV lower for 8 of 129 structures and as much higher for 1 (by at most 1.2 eV, or 11% of that one's binding against free atoms). It found 6 forms that the first hadn't, and missed 3. With a denser mesh (and a metal one layer thicker) or a wider sheet, the binding per atom of 12 clusters of four against free atoms moved by at most 0.09 eV (2%). Heaped less flat moved by at most 0.11 eV (10% of its mean size), but for one case whose new search missed the lowest heap, by 2.0 eV."], "members": [{"member": "2 atoms", "r²SCAN+rVV10": -0.05, "RPBE": -0.05}, {"member": "3 atoms", "r²SCAN+rVV10": -0.02, "RPBE": -0.06}, {"member": "4 atoms", "note": "Its own record lists doubts.", "r²SCAN+rVV10": -0.62, "RPBE": -0.6}], "agreement": {"margin": 0.05, "RPBE against r²SCAN+rVV10": {"on_each_member's_sign": {"agree": 1, "disagree": 0, "too_close_to_tell": 2}, "on_each_pair's_order": {"agree": 2, "disagree": 0, "too_close_to_tell": 1}, "mean_difference": -0.00667, "mean_absolute_difference_as_percent_of_the_mean_size": 8.7, "mean_absolute_difference_in_changes_between_members_as_percent_of_their_mean_size": 10.0}}}, {"quantity": "energy per atom over the bulk metal, in eV", "methods_and_checks": ["Slab DFT in our DFT code, on the lowest flat and heaped clusters that a search with learned potentials and DFT found. Each semilocal method relaxed those, and any hybrid's or VASP's values are single points. A positive binding is a gain. One that breaks or much stretches a bond of the slab counts as reacted, and is used only where no other was found, or where most clusters react. A cluster is heaped if an atom sits on top of others, or stands over 1.2 Å above one and clearly further from the slab, so an upright one counts. Any other is called flat, and can be tilted, puckered or even three-dimensional. Either may be a saddle. This method missed our own marks against measurements. In r²SCAN+rVV10, dimers' binding on metals had a median error of 47% (0.09 eV; always guessing the measured median gives 34%), too strong in 6 of 14, with the right sign in 10 of 11 changes over 0.1 eV. Lone atoms' binding, nearly all on metals, had a median error of 26% (0.53 eV; always guessing the measured median gives 15%), too strong in 21 of 26, with the right sign in 48 of 62 changes over 0.1 eV. Whether the flat cluster of six is the lower gave the observed wetting in 50 of 59 pairs, and wrongly said 'wets' in 9 and 'does not wet' in 0, while guessing that metals alone are wetted gets 50. No nitride, silica or passivated face was among these. The search can miss a form's lowest cluster, and the slab, its mesh or a sheet's cell can be too small. A search of twice the effort from another seed, on 25 random pairs whose surface mostly stays intact, ended over 0.1 eV lower for 8 of 129 structures and as much higher for 1 (by at most 1.2 eV, or 11% of that one's binding against free atoms). It found 6 forms that the first hadn't, and missed 3. With a denser mesh (and a metal one layer thicker) or a wider sheet, the binding per atom of 12 clusters of four against free atoms moved by at most 0.09 eV (2%). Heaped less flat moved by at most 0.11 eV (10% of its mean size), but for one case whose new search missed the lowest heap, by 2.0 eV."], "members": [{"member": "2 atoms", "r²SCAN+rVV10": -0.85, "RPBE": -0.64}, {"member": "3 atoms", "r²SCAN+rVV10": -0.85, "RPBE": -0.63}, {"member": "4 atoms", "note": "Its own record lists doubts.", "r²SCAN+rVV10": -0.7, "RPBE": -0.49}], "agreement": {"margin": 0.04, "RPBE against r²SCAN+rVV10": {"on_each_member's_sign": {"agree": 3, "disagree": 0}, "on_each_pair's_order": {"agree": 2, "disagree": 0, "too_close_to_tell": 1}, "mean_difference": 0.213, "mean_absolute_difference_as_percent_of_the_mean_size": 26.7, "mean_absolute_difference_in_changes_between_members_as_percent_of_their_mean_size": 6.7}}}]}